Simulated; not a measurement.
{"formula": "In2SnO5", "space_group": "Cmcm", "property": "Bader charges", "method": {"name": "r²SCAN, with Bader's analysis of the density", "program": "our DFT code", "known_error": "In our tests on over 100 crystals, our DFT code's and VASP's mean charges of an element differed by 0.01 e in the median, and by about 0.3 e at most, in perchlorates, where our DFT code's match a calculation with all the electrons."}, "notes": ["A Bader charge is not an oxidation state: in a salt it's usually smaller, and in an alloy it also counts how the atoms share the space.", "Our own script averages the atoms' charges, and gives any maximum of the density on a bond between two like atoms of a non-metal or metalloid to those atoms.", "The values leave out spin–orbit coupling.", "The remaining notes are on the crystal's structure and ground state.", "The gap of an oxide of Zn, Cd, In or tetravalent Sn in r²SCAN is often half the real one."], "structure": {"cell": {"a": 4.019, "b": 10.726, "c": 10.5}, "sites": [["Sn", "4c", 0, 0.182, 0.25], ["In", "8f", 0, 0.1379, 0.5668], ["O", "4c", 0, 0.7451, 0.25], ["O", "8f", 0, 0.0503, 0.1158], ["O", "8f", 0, 0.2995, 0.0866]], "relaxed_in": "r²SCAN", "starting_structure": "a guess, made by putting other elements into a known structure and scaling its cell"}, "values": {"mean_charges_e": {"In": 1.99, "Sn": 2.57, "O": -1.31}, "mean_basin_volumes_Å3": {"Sn": 10.6, "In": 12.6, "O": 15.4}}, "ground_state": {"method": "r²SCAN", "program": "our DFT code", "energy_above_hull_meV_per_atom": 58, "magnetic_order": "none"}, "run_times": {"this_property": ["Our DFT code, r²SCAN single point with Bader charges (16 atoms, 180 k-points): 17 s on 4 vCPUs (AMD EPYC)."]}}